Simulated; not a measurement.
{"series": "Pairs of Ta on a site of Zr with a defect on a site of O in monoclinic ZrO2, at the charge 0", "what_changes": "the partner", "about": "These values are gathered from the members' own records, and the series may have further members that aren't given here. A pair of members is compared in the methods that have both. The methods disagree on it if two put it in opposite orders, each by more than any stated margin, and it's otherwise too close to tell if one is within that margin. Signs are counted likewise. A percentage is null where the mean size is within the margin. Agreement between methods doesn't show that they're right.", "quantities": [{"quantity": "the relaxation volume, in Å³", "methods_and_checks": ["Plane-wave PAW DFT, from supercells' stresses, with each method on its own lattice. Against measurements, and as a share of their mean size, HSE06 missed the volumes of 12 dopants in Si, Ge, GaAs and diamond by 20% on average, the pressure shifts of 16 levels in Si, Ge, GaAs and InP by 19%, and the traceless dipoles of 6 defects in Si and diamond by 26%, with every clear sign right. Most of those levels' shifts are largely the band's own. No other host was checked, and so no oxide or nitride."], "members": [{"member": "Cl on a site of O", "HSE06": 3.5, "DD-r²SCAN": 1.7, "r²SCAN": 2.1}, {"member": "N on a site of O", "HSE06": -2.9, "DD-r²SCAN": -2.6, "r²SCAN": -2.5}, {"member": "a vacancy of O", "HSE06": -4.4, "DD-r²SCAN": -4.6, "r²SCAN": -5.0}], "agreement": {"margin": 0.7, "all methods": {"on_each_member's_sign": {"agree": 3, "disagree": 0}, "on_each_pair's_order": {"agree": 3, "disagree": 0}}, "DD-r²SCAN against HSE06": {"on_each_member's_sign": {"agree": 3, "disagree": 0}, "on_each_pair's_order": {"agree": 3, "disagree": 0}, "mean_difference": -0.567, "mean_absolute_difference_as_percent_of_the_mean_size": 21.3, "mean_absolute_difference_in_changes_between_members_as_percent_of_their_mean_size": 26.6}, "r²SCAN against HSE06": {"on_each_member's_sign": {"agree": 3, "disagree": 0}, "on_each_pair's_order": {"agree": 3, "disagree": 0}, "mean_difference": -0.533, "mean_absolute_difference_as_percent_of_the_mean_size": 22.2, "mean_absolute_difference_in_changes_between_members_as_percent_of_their_mean_size": 22.8}}}]}